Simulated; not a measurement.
{"material": "P-1 HfZrO₄(001) [baddeleyite (001)] on R-3c CaCO₃(10-14)", "family": "junctions of semiconductors and insulators", "design": {"substrate": "CaCO3", "film": "HfZrO4", "fit": 1}, "method": "One abrupt interface between two stoichiometric slabs in vacuum, at 0 K, with the film strained to the substrate. Indices are on the axes of each space group's standard setting. Each crystal was relaxed beforehand in r²SCAN+rVV10 in VASP. The learned potential PET-MAD ranked its faces and endings, and with D3 chose the arrangement, and but for magnetic metals and some other magnets set the film's thinning and inner displacements and each slab's far face, which DFT holds as they are. r²SCAN+rVV10 in our DFT code (PAW, 480 eV, dipole correction) relaxed up to 6 Å on each side of the interface, and the same atoms of each slab alone, for up to three pairs of endings. The values are those of the pair with the highest work of separation less the cost of its two cuts, which is the potential's less what the bare slabs gain in DFT. Band edges are those of the unstrained bulk crystals in HSE06, plus any spin–orbit shift from r²SCAN in VASP, lined up by the atoms' potentials in each slab's middle, and followed to the interface along any field there.", "check_against_measurements": {"summary": "The valence offsets were compared with published measurements on 103 pairs, whatever face was measured, and the conduction offsets on 40, many of them derived from measured gaps. They were 0.91 and 0.93 eV off (root mean square). Half of the valence offsets were within 0.38 eV, but 19 missed by over 1 eV, and the worst by 3.9 eV. Sorted afterwards, those with a face that is said to be made neutral by a partly filled plane, or with a warning of a field, did no better than predicting no change, and those with a gap of over 6 eV were about 1.2 eV off. The work and the dipole are unchecked. About a fifth of the library was added after this comparison: most of its magnets, ordered alloys and semimetals, every crystal of over 24 atoms, and those with Pr, Nd or a noble gas.", "properties": {"valence offset": {"bar": "missed, with a mean error in a change of 0.92 eV, against a bar of 0.35 and 1.76 for predicting no change", "least_change_taken_as_resolved": "0.95 eV"}, "conduction offset": {"bar": "missed, with a mean error in a change of 0.70 eV, against a bar of 0.35 and 1.42 for predicting no change", "least_change_taken_as_resolved": "0.95 eV"}}}, "known_limit": "Our DFT code often warns that a k-mesh, which is shifted off Γ, lacks the crystal's symmetry. For 107 bulk crystals with that warning, the HSE06 gaps were within 0.1 eV of VASP's. Its effect on the slabs is untested.", "warnings": ["HfZrO₄ is a small ordered cell, which stands for a crystal whose mixed atoms are usually disordered. Its gap and band edges may differ from a random one's by a few tenths of an eV.", "Nothing tests how far the two crystals would react in time, or whether this interface could be grown. Other faces, endings or oxygen contents can give very different values."], "caution": "Some of these results are doubtful; see the notes after them.", "substrate": {"formula": "CaCO3", "space_group": "R-3c", "lattice_lengths_A": [5.006, 5.006, 16.782], "face": "(10-14)", "cells_in_the_ending": 1, "outer_planes_before_relaxing": "O₂, Ca₂C₂O₂ at 0.8 Å, O₂ at 1.6 Å", "on_the_relaxed_bare_face": "each element's outermost atom lies at a depth of 0.0 Å for O, 0.7 Å for C and 0.8 Å for Ca", "hse06_gap_eV": 7.13, "r2scan_rvv10_gap_without_spin_orbit_coupling_eV": 5.76, "spin_orbit_coupling_included": false, "bare_ionisation_energy_eV": 7.49, "bare_electron_affinity_eV": 0.36}, "film": {"formula": "HfZrO4", "space_group": "P-1", "lattice_lengths_A": [5.118, 5.194, 5.295], "face": "(001)", "cells_in_the_ending": 1, "outer_planes_before_relaxing": "O, ZrO at 0.8 Å, HfO at 1.6 Å, O₂ at 2.5 Å (the cut goes through a plane of O₂, and leaves it partly filled, with O)", "on_the_relaxed_bare_face": "each element's outermost atom lies at a depth of 0.0 Å for O, 0.9 Å for Zr and 1.3 Å for Hf", "note": "The lattice lengths are the unstrained crystal's, and the bare levels the strained film's.", "hse06_gap_eV": 5.37, "r2scan_rvv10_gap_without_spin_orbit_coupling_eV": 4.29, "spin_orbit_coupling_included": true, "bare_ionisation_energy_eV": 8.37, "bare_electron_affinity_eV": 3.0}, "fit": "3 cells of HfZrO₄(001) on 2 of CaCO₃(10-14), with [100] along [1-210], in 80.5 Å² and 264 atoms; the film is strained by +3.3% and −2.2% in the plane and −0.9% along its normal", "values": {"valence_offset_eV": -0.24, "conduction_offset_eV": -2.0, "work_of_separation_J_per_m2": 1.36, "shortest_distance_across_A": 2.13, "interface_dipole_eV": 0.64, "alignment": "staggered (type II), with the lower conduction edge in HfZrO₄ and the higher valence edge in CaCO₃"}, "standard_errors": {"valence_offset_eV": 0.01, "conduction_offset_eV": 0.01, "interface_dipole_eV": 0.08, "shortest_distance_across_A": 0.01}, "definitions": {"valence_offset_eV": "The film's valence edge less the substrate's.", "conduction_offset_eV": "The film's conduction edge less the substrate's.", "work_of_separation_J_per_m2": "The energy to part the interface into two relaxed slabs, with the film still strained.", "shortest_distance_across_A": "The shortest distance between an atom of the substrate and one of the film.", "interface_dipole_eV": "How far joining raises the film's levels against the substrate's, from where a common vacuum level puts them.", "standard_errors": "Rough allowances for tied endings, a field in a slab, charge in r²SCAN's bands or a semimetal's gap on the k-mesh. They aren't statistical, and leave out the method's own error."}, "search": ["the learned potential PET-MAD, with D3's dispersion, relaxed 32 placings of 2 pairs of endings, and has a work of separation of 1.35 J/m² for this one", "CaCO₃ ends, before relaxing and in one cell of its face, in O₂, Ca₂C₂O₂ at 0.8 Å, O₂ at 1.6 Å", "HfZrO₄ ends, before relaxing and in one cell of its face, in O, ZrO at 0.8 Å, HfO at 1.6 Å, O₂ at 2.5 Å (the cut goes through a plane of O₂, and leaves it partly filled, with O)", "HfZrO₄'s indices are on its ordered cell's axes, and its (001) is the (001) face of its parent baddeleyite"], "other_endings": ["in the same DFT with HfZrO₄ ending in O, HfO at 0.8 Å, ZrO at 1.5 Å, O₂ at 2.5 Å (the cut goes through a plane of O₂, and leaves it partly filled, with O), which ranks 0.03 J/m² behind: valence offset −0.22 eV, conduction offset −1.98 eV, dipole +0.80 eV and work of separation 1.37 J/m², with a bare ionisation energy of 8.51 eV for HfZrO₄ and Hf–O nearest across (its joined cell's furthest atom, of O, moved 1.61 Å; less sure, for a rearranged joined cell and a rearranged bare slab)", "another pair of endings ties with the first, in this ranking or in the potential's alone, so its values could have come first"], "bonding": "shortest distance across 2.13 Å (Zr–O, the film's atom first); contacts within 1.17 times their covalent radii and 0.7 Å of both atoms' shortest: Zr–O 3.7 per nm² at 2.13–2.24 Å, O–Ca 6.2 per nm² at 2.24–2.73 Å", "structure": {"cell_A": [[5.006, 0.0, 0.0], [0.0, 16.089, 0.0], [0.0, 0.0, 51.2]], "symbols": "O O Ca Ca C C O O O O O O Ca Ca C C O O O O O O Ca Ca C C O O O O O O Ca Ca C C O O O O O O Ca Ca C C O O O O O O Ca Ca C C O O O O O O Ca Ca C C O O O O O O Ca Ca C C O O O O O O Ca Ca C C O O O O O O Ca Ca C C O O O O O O Ca Ca C C O O O O O O Ca Ca C C O O O O O O Zr Hf O O O O Hf Zr O O O O Zr Hf O O O O Hf Zr O O O O Zr Hf O O O O Hf Zr O O O O Zr Hf O O O O Hf Zr O O O O Zr Hf O O O O Hf Zr O O O O Zr Hf O O O O Hf Zr O O O O Zr Hf O O O O Hf Zr O O O O Zr Hf O O O O Hf Zr O O O O Zr Hf O O O O Hf Zr O O O O Zr Hf O O O O Hf Zr O O O O Zr Hf O O O O Hf Zr O O O O Zr Hf O O O O Hf Zr O O", "substrate_atoms": 120, "positions_from_the_learned_potential_A": [[4.18, 1.81, 6.54], [0.81, 5.83, 6.55], [2.48, 4.45, 7.3], [2.52, 0.43, 7.3], [0.02, 6.56, 7.22], [4.97, 2.53, 7.22], [3.74, 6.44, 7.12], [1.25, 2.42, 7.12], [0.5, 7.47, 8.02], [4.49, 3.44, 8.02], [1.89, 4.85, 9.49], [3.11, 0.83, 9.49], [0.0, 7.7, 10.27], [5.0, 3.68, 10.27], [2.49, 1.65, 10.27], [2.51, 5.67, 10.27], [1.21, 1.68, 10.28], [3.79, 5.7, 10.28], [3.16, 2.43, 11.05], [1.84, 6.45, 11.05], [4.36, 7.95, 12.52], [0.65, 3.93, 12.52], [2.5, 2.72, 13.3], [2.5, 6.74, 13.3], [0.0, 4.73, 13.3], [0.0, 0.71, 13.3], [3.72, 4.73, 13.3], [1.29, 0.71, 13.3], [0.65, 5.53, 14.07], [4.36, 1.51, 14.07], [1.86, 3.02, 15.53], [3.15, 7.04, 15.53], [0.0, 5.84, 16.31], [0.0, 1.81, 16.31], [2.5, 7.85, 16.31], [2.5, 3.82, 16.31], [1.21, 7.85, 16.31], [3.79, 3.82, 16.31], [3.15, 0.61, 17.09], [1.86, 4.63, 17.09], [4.3, 6.19, 18.48], [0.6, 1.93, 18.55], [2.52, 0.8, 19.32], [2.54, 4.9, 19.39], [4.99, 2.81, 19.26], [0.02, 6.99, 19.15], [3.7, 2.82, 19.3], [1.3, 6.9, 19.14], [0.64, 3.67, 19.93], [4.49, 7.92, 19.87], [1.95, 1.26, 21.54], [3.83, 5.6, 21.33], [0.23, 3.74, 22.22], [0.31, 15.9, 22.55], [2.88, 5.8, 22.16], [2.8, 2.04, 22.11], [1.66, 5.77, 21.8], [3.93, 1.59, 22.57], [3.23, 6.07, 23.38], [2.58, 3.29, 22.19], [4.18, 9.86, 6.54], [0.81, 13.87, 6.55], [2.48, 12.49, 7.3], [2.52, 8.47, 7.3], [0.02, 14.6, 7.22], [4.97, 10.58, 7.22], [3.74, 14.49, 7.12], [1.25, 10.46, 7.12], [0.5, 15.52, 8.02], [4.49, 11.49, 8.02], [1.89, 12.9, 9.49], [3.11, 8.87, 9.49], [0.0, 15.75, 10.27], [5.0, 11.73, 10.27], [2.49, 9.69, 10.27], [2.51, 13.71, 10.27], [1.21, 9.72, 10.28], [3.79, 13.74, 10.28], [3.16, 10.47, 11.05], [1.84, 14.49, 11.05], [4.36, 15.99, 12.52], [0.65, 11.97, 12.52], [2.5, 10.76, 13.3], [2.5, 14.79, 13.3], [0.0, 12.77, 13.3], [0.0, 8.75, 13.3], [3.72, 12.77, 13.3], [1.29, 8.75, 13.3], [0.65, 13.58, 14.07], [4.36, 9.56, 14.07], [1.86, 11.06, 15.53], [3.15, 15.09, 15.53], [0.0, 13.88, 16.31], [0.0, 9.86, 16.31], [2.5, 15.89, 16.31], [2.5, 11.87, 16.31], [1.21, 15.89, 16.31], [3.79, 11.87, 16.31], [3.15, 8.65, 17.09], [1.86, 12.67, 17.09], [4.26, 14.16, 18.59], [0.6, 10.24, 18.55], [2.46, 8.94, 19.29], [2.42, 12.99, 19.44], [4.96, 10.96, 19.38], [4.94, 14.92, 19.39], [3.67, 10.98, 19.39], [1.21, 14.96, 19.27], [0.6, 11.7, 20.22], [4.35, 15.61, 20.29], [2.05, 8.88, 21.62], [3.91, 13.69, 22.78], [0.26, 11.78, 22.53], [0.16, 7.57, 22.09], [2.71, 14.11, 22.7], [2.77, 9.66, 22.35], [1.9, 13.65, 21.82], [4.03, 9.7, 22.23], [2.27, 15.06, 23.49], [2.15, 10.45, 23.19], [4.33, 9.32, 44.66], [1.53, 6.57, 44.25], [3.13, 10.65, 43.74], [0.42, 8.05, 43.48], [1.95, 9.26, 43.03], [3.87, 6.91, 42.58], [4.27, 9.7, 42.1], [1.11, 7.4, 41.48], [2.82, 8.51, 41.17], [0.0, 5.83, 40.81], [1.69, 10.07, 40.5], [3.45, 6.96, 39.84], [3.94, 9.5, 39.55], [0.68, 6.39, 38.8], [2.42, 10.69, 38.58], [4.57, 8.02, 38.17], [1.29, 9.08, 37.94], [3.04, 6.87, 37.19], [3.55, 9.63, 36.98], [0.28, 7.42, 36.23], [2.01, 8.48, 36.0], [4.16, 5.81, 35.59], [0.9, 10.1, 35.37], [2.61, 6.97, 34.6], [3.13, 9.52, 34.39], [4.84, 6.38, 33.63], [1.57, 10.68, 33.4], [3.73, 8.01, 33.0], [0.45, 9.07, 32.76], [2.19, 6.86, 32.01], [2.7, 9.62, 31.8], [4.44, 7.41, 31.05], [1.17, 8.47, 30.82], [3.32, 5.79, 30.41], [0.05, 10.09, 30.19], [1.75, 6.95, 29.42], [2.25, 9.49, 29.17], [3.98, 6.36, 28.46], [0.73, 10.67, 28.21], [2.81, 7.92, 27.8], [4.52, 9.05, 27.64], [1.19, 6.84, 26.84], [1.77, 9.61, 26.48], [3.47, 7.31, 25.88], [0.04, 8.55, 25.68], [1.95, 5.94, 25.08], [4.27, 10.2, 24.94], [0.91, 7.45, 24.25], [4.33, 14.68, 44.66], [1.53, 11.93, 44.25], [3.13, 16.01, 43.74], [0.42, 13.41, 43.48], [1.95, 14.62, 43.03], [3.87, 12.28, 42.58], [4.27, 15.06, 42.1], [1.11, 12.76, 41.48], [2.82, 13.87, 41.17], [0.0, 11.19, 40.81], [1.69, 15.43, 40.5], [3.45, 12.33, 39.84], [3.94, 14.86, 39.55], [0.68, 11.76, 38.8], [2.42, 16.05, 38.58], [4.57, 13.38, 38.17], [1.29, 14.44, 37.94], [3.04, 12.23, 37.19], [3.55, 15.0, 36.98], [0.28, 12.78, 36.23], [2.01, 13.84, 36.0], [4.16, 11.17, 35.59], [0.9, 15.46, 35.37], [2.61, 12.33, 34.6], [3.13, 14.88, 34.39], [4.84, 11.75, 33.63], [1.57, 16.04, 33.4], [3.73, 13.37, 33.0], [0.45, 14.43, 32.76], [2.19, 12.22, 32.01], [2.7, 14.99, 31.8], [4.44, 12.77, 31.05], [1.17, 13.83, 30.82], [3.32, 11.16, 30.41], [0.05, 15.45, 30.19], [1.79, 12.33, 29.44], [2.3, 14.88, 29.19], [4.02, 11.75, 28.47], [0.78, 16.05, 28.21], [2.92, 13.36, 27.83], [4.69, 14.42, 27.6], [1.42, 12.19, 26.91], [1.97, 14.96, 26.5], [3.67, 12.74, 25.9], [0.34, 13.83, 25.64], [2.51, 11.2, 25.26], [4.57, 15.5, 24.87], [1.23, 12.56, 24.38], [4.33, 3.96, 44.66], [1.53, 1.2, 44.25], [3.13, 5.28, 43.74], [0.42, 2.68, 43.48], [1.95, 3.9, 43.03], [3.87, 1.55, 42.58], [4.27, 4.34, 42.1], [1.11, 2.03, 41.48], [2.82, 3.14, 41.17], [0.0, 0.46, 40.81], [1.69, 4.71, 40.5], [3.45, 1.6, 39.84], [3.94, 4.14, 39.55], [0.68, 1.03, 38.8], [2.42, 5.33, 38.58], [4.57, 2.65, 38.17], [1.29, 3.71, 37.94], [3.04, 1.5, 37.19], [3.55, 4.27, 36.98], [0.28, 2.06, 36.23], [2.01, 3.12, 36.0], [4.16, 0.44, 35.59], [0.9, 4.74, 35.37], [2.61, 1.6, 34.6], [3.13, 4.15, 34.39], [4.84, 1.02, 33.63], [1.57, 5.32, 33.4], [3.73, 2.64, 33.0], [0.45, 3.7, 32.76], [2.19, 1.49, 32.01], [2.7, 4.26, 31.8], [4.44, 2.05, 31.05], [1.17, 3.11, 30.82], [3.32, 0.43, 30.41], [0.05, 4.73, 30.19], [1.82, 1.61, 29.43], [2.31, 4.14, 29.2], [4.08, 1.05, 28.44], [0.74, 5.28, 28.22], [3.0, 2.69, 27.81], [4.76, 3.67, 27.51], [1.59, 1.44, 26.87], [2.04, 4.26, 26.56], [3.8, 2.05, 25.79], [0.62, 2.87, 25.6], [2.75, 0.37, 25.2], [0.65, 4.48, 24.39], [1.39, 1.55, 24.29]], "relaxed_positions_A": [[4.18, 1.81, 6.54], [0.81, 5.83, 6.55], [2.48, 4.45, 7.3], [2.52, 0.43, 7.3], [0.02, 6.56, 7.22], [4.97, 2.53, 7.22], [3.74, 6.44, 7.12], [1.25, 2.42, 7.12], [0.5, 7.47, 8.02], [4.49, 3.44, 8.02], [1.89, 4.85, 9.49], [3.11, 0.83, 9.49], [0.0, 7.7, 10.27], [5.0, 3.68, 10.27], [2.49, 1.65, 10.27], [2.51, 5.67, 10.27], [1.21, 1.68, 10.28], [3.79, 5.7, 10.28], [3.16, 2.43, 11.05], [1.84, 6.45, 11.05], [4.36, 7.95, 12.52], [0.65, 3.93, 12.52], [2.5, 2.72, 13.3], [2.5, 6.74, 13.3], [0.0, 4.73, 13.3], [0.0, 0.71, 13.3], [3.72, 4.73, 13.3], [1.29, 0.71, 13.3], [0.65, 5.53, 14.07], [4.36, 1.51, 14.07], [1.86, 3.02, 15.53], [3.15, 7.04, 15.53], [0.0, 5.84, 16.31], [0.0, 1.81, 16.31], [2.5, 7.85, 16.31], [2.5, 3.82, 16.31], [1.21, 7.85, 16.31], [3.79, 3.82, 16.31], [3.15, 0.61, 17.09], [1.86, 4.63, 17.09], [4.29, 6.2, 18.47], [0.58, 1.93, 18.55], [2.5, 0.82, 19.31], [2.53, 4.92, 19.37], [4.99, 2.82, 19.26], [0.02, 7.0, 19.14], [3.7, 2.83, 19.32], [1.3, 6.91, 19.13], [0.65, 3.68, 19.93], [4.49, 7.93, 19.86], [1.92, 1.27, 21.54], [3.84, 5.59, 21.31], [0.24, 3.72, 22.21], [0.3, 15.88, 22.51], [2.89, 5.79, 22.15], [2.79, 2.02, 22.14], [1.67, 5.75, 21.78], [3.87, 1.54, 22.65], [3.24, 6.09, 23.36], [2.61, 3.28, 22.2], [4.18, 9.86, 6.54], [0.81, 13.87, 6.55], [2.48, 12.49, 7.3], [2.52, 8.47, 7.3], [0.02, 14.6, 7.22], [4.97, 10.58, 7.22], [3.74, 14.49, 7.12], [1.25, 10.46, 7.12], [0.5, 15.52, 8.02], [4.49, 11.49, 8.02], [1.89, 12.9, 9.49], [3.11, 8.87, 9.49], [0.0, 15.75, 10.27], [5.0, 11.73, 10.27], [2.49, 9.69, 10.27], [2.51, 13.71, 10.27], [1.21, 9.72, 10.28], [3.79, 13.74, 10.28], [3.16, 10.47, 11.05], [1.84, 14.49, 11.05], [4.36, 15.99, 12.52], [0.65, 11.97, 12.52], [2.5, 10.76, 13.3], [2.5, 14.79, 13.3], [0.0, 12.77, 13.3], [0.0, 8.75, 13.3], [3.72, 12.77, 13.3], [1.29, 8.75, 13.3], [0.65, 13.58, 14.07], [4.36, 9.56, 14.07], [1.86, 11.06, 15.53], [3.15, 15.09, 15.53], [0.0, 13.88, 16.31], [0.0, 9.86, 16.31], [2.5, 15.89, 16.31], [2.5, 11.87, 16.31], [1.21, 15.89, 16.31], [3.79, 11.87, 16.31], [3.15, 8.65, 17.09], [1.86, 12.67, 17.09], [4.26, 14.16, 18.6], [0.59, 10.26, 18.55], [2.46, 8.95, 19.28], [2.4, 13.0, 19.41], [4.95, 10.97, 19.38], [4.93, 14.93, 19.39], [3.66, 11.0, 19.4], [1.2, 14.98, 19.28], [0.6, 11.7, 20.23], [4.32, 15.63, 20.28], [2.05, 8.87, 21.63], [3.88, 13.69, 22.76], [0.25, 11.77, 22.52], [0.16, 7.55, 22.07], [2.68, 14.11, 22.69], [2.77, 9.66, 22.35], [1.86, 13.67, 21.82], [4.03, 9.69, 22.22], [2.25, 15.06, 23.5], [2.17, 10.47, 23.18], [4.34, 9.33, 44.63], [1.54, 6.58, 44.22], [3.14, 10.66, 43.72], [0.43, 8.06, 43.45], [1.96, 9.27, 43.0], [3.88, 6.92, 42.56], [4.28, 9.71, 42.08], [1.12, 7.41, 41.45], [2.83, 8.52, 41.15], [0.01, 5.84, 40.78], [1.7, 10.08, 40.47], [3.46, 6.97, 39.82], [3.95, 9.51, 39.53], [0.69, 6.4, 38.78], [2.43, 10.7, 38.56], [4.58, 8.03, 38.15], [1.3, 9.09, 37.91], [3.04, 6.88, 37.16], [3.56, 9.64, 36.96], [0.29, 7.43, 36.2], [2.02, 8.49, 35.97], [4.17, 5.82, 35.57], [0.91, 10.11, 35.34], [2.62, 6.98, 34.57], [3.14, 9.53, 34.37], [4.85, 6.39, 33.6], [1.58, 10.69, 33.38], [3.74, 8.01, 32.97], [0.46, 9.08, 32.74], [2.2, 6.86, 31.98], [2.71, 9.63, 31.78], [4.45, 7.42, 31.02], [1.18, 8.48, 30.79], [3.33, 5.8, 30.39], [0.06, 10.1, 30.16], [1.76, 6.96, 29.4], [2.27, 9.5, 29.15], [3.99, 6.36, 28.43], [0.74, 10.67, 28.19], [2.83, 7.93, 27.78], [4.54, 9.06, 27.63], [1.19, 6.84, 26.82], [1.79, 9.62, 26.46], [3.48, 7.32, 25.86], [0.06, 8.56, 25.66], [1.97, 5.96, 25.06], [4.29, 10.21, 24.94], [0.93, 7.46, 24.23], [4.34, 14.69, 44.63], [1.54, 11.94, 44.22], [3.14, 16.02, 43.72], [0.43, 13.42, 43.45], [1.96, 14.63, 43.0], [3.88, 12.29, 42.56], [4.28, 15.07, 42.08], [1.12, 12.77, 41.45], [2.83, 13.88, 41.15], [0.01, 11.2, 40.78], [1.7, 15.44, 40.47], [3.46, 12.34, 39.82], [3.95, 14.87, 39.53], [0.69, 11.77, 38.78], [2.43, 16.06, 38.56], [4.58, 13.39, 38.15], [1.3, 14.45, 37.91], [3.04, 12.24, 37.16], [3.56, 15.01, 36.96], [0.29, 12.79, 36.2], [2.02, 13.85, 35.97], [4.17, 11.18, 35.57], [0.91, 15.47, 35.34], [2.62, 12.34, 34.57], [3.14, 14.89, 34.37], [4.85, 11.76, 33.6], [1.58, 16.05, 33.38], [3.74, 13.38, 32.97], [0.46, 14.44, 32.74], [2.2, 12.23, 31.98], [2.71, 15.0, 31.78], [4.45, 12.78, 31.02], [1.18, 13.84, 30.79], [3.33, 11.17, 30.39], [0.06, 15.46, 30.16], [1.79, 12.34, 29.42], [2.32, 14.89, 29.17], [4.03, 11.75, 28.44], [0.8, 16.06, 28.18], [2.93, 13.37, 27.81], [4.7, 14.42, 27.59], [1.43, 12.2, 26.89], [1.98, 14.97, 26.49], [3.68, 12.76, 25.88], [0.36, 13.84, 25.62], [2.51, 11.22, 25.24], [4.58, 15.51, 24.87], [1.24, 12.57, 24.36], [4.34, 3.97, 44.63], [1.54, 1.21, 44.22], [3.14, 5.29, 43.72], [0.43, 2.69, 43.45], [1.96, 3.91, 43.0], [3.88, 1.56, 42.56], [4.28, 4.34, 42.08], [1.12, 2.04, 41.45], [2.83, 3.15, 41.15], [0.01, 0.47, 40.78], [1.7, 4.72, 40.47], [3.46, 1.61, 39.82], [3.95, 4.15, 39.53], [0.69, 1.04, 38.78], [2.43, 5.34, 38.56], [4.58, 2.66, 38.15], [1.3, 3.72, 37.91], [3.04, 1.51, 37.16], [3.56, 4.28, 36.96], [0.29, 2.07, 36.2], [2.02, 3.13, 35.97], [4.17, 0.45, 35.57], [0.91, 4.75, 35.34], [2.62, 1.61, 34.57], [3.14, 4.16, 34.37], [4.85, 1.03, 33.6], [1.58, 5.33, 33.38], [3.74, 2.65, 32.97], [0.46, 3.71, 32.74], [2.2, 1.5, 31.98], [2.71, 4.27, 31.78], [4.45, 2.06, 31.02], [1.18, 3.12, 30.79], [3.33, 0.44, 30.39], [0.06, 4.74, 30.16], [1.82, 1.62, 29.4], [2.32, 4.14, 29.19], [4.09, 1.04, 28.41], [0.75, 5.29, 28.2], [3.01, 2.69, 27.78], [4.76, 3.68, 27.5], [1.59, 1.44, 26.84], [2.05, 4.26, 26.55], [3.8, 2.06, 25.77], [0.62, 2.88, 25.59], [2.76, 0.39, 25.15], [0.66, 4.49, 24.37], [1.38, 1.57, 24.27]], "largest_force_eV_per_A": 0.243}, "notes_on_the_results": {"warnings": ["HfZrO₄'s bare levels, and so the dipole, are those of its partly filled plane, and may be far from a real surface's. So may the line-up, where the crystals hardly bond.", "The joined cell has rearranged, moving an atom of O in CaCO₃ by 1.5 Å and an atom of O in HfZrO₄ by 1.6 Å, and another search could end elsewhere.", "Alone, the slab of HfZrO₄ has rearranged, moving an atom of O by 1.5 Å, much as in the joined cell. Its bare levels are that slab's, and the work is measured against it."]}, "run_times": ["structure search with the learned potential PET-MAD and D3 (264 atoms): 1,656 s on 16 vCPUs (AMD EPYC).", "r²SCAN+rVV10 potentials and edges of a bulk crystal in our DFT code, 2 runs (10 to 12 atoms): 6 to 12 s each on 16 vCPUs (AMD EPYC, Intel Xeon).", "HSE06 band edges of a bulk crystal in our DFT code, 2 runs (10 to 12 atoms): 6 to 9 s each on 16 vCPUs (AMD EPYC).", "r²SCAN+rVV10 relaxation of a slab in our DFT code, 5 runs (120 to 264 atoms): 190 to 1,235 s each on 16 vCPUs (AMD EPYC).", "r²SCAN+rVV10 single point of a slab in our DFT code, 5 runs (120 to 264 atoms): 63 to 442 s each on 16 vCPUs (AMD EPYC, Intel Xeon)."]}